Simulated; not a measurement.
{"material": "P4₂/nmc ZrO₂(100) on F-43m CdTe(110)", "family": "junctions of semiconductors and insulators", "design": {"substrate": "CdTe", "film": "ZrO2 P4_2/nmc", "fit": 1}, "method": "One abrupt interface between two stoichiometric slabs in vacuum, at 0 K, with the film strained to the substrate. Indices are on the axes of each space group's standard setting. Each crystal was relaxed beforehand in r²SCAN+rVV10 in VASP. The learned potential PET-MAD ranked its faces and endings, and with D3 chose the arrangement, and but for magnetic metals and some other magnets set the film's thinning and inner displacements and each slab's far face, which DFT holds as they are. r²SCAN+rVV10 in our DFT code (PAW, 480 eV, dipole correction) relaxed up to 6 Å on each side of the interface, and the same atoms of each slab alone, for up to three pairs of endings. The values are those of the pair with the highest work of separation less the cost of its two cuts, which is the potential's less what the bare slabs gain in DFT. Band edges are those of the unstrained bulk crystals in HSE06, plus any spin–orbit shift from r²SCAN in VASP, lined up by the atoms' potentials in each slab's middle, and followed to the interface along any field there.", "check_against_measurements": {"summary": "The valence offsets were compared with published measurements on 103 pairs, whatever face was measured, and the conduction offsets on 40, many of them derived from measured gaps. They were 0.91 and 0.93 eV off (root mean square). Half of the valence offsets were within 0.38 eV, but 19 missed by over 1 eV, and the worst by 3.9 eV. Sorted afterwards, those with a face that is said to be made neutral by a partly filled plane, or with a warning of a field, did no better than predicting no change, and those with a gap of over 6 eV were about 1.2 eV off. The work and the dipole are unchecked. About a fifth of the library was added after this comparison: most of its magnets, ordered alloys and semimetals, every crystal of over 24 atoms, and those with Pr, Nd or a noble gas.", "properties": {"valence offset": {"bar": "missed, with a mean error in a change of 0.92 eV, against a bar of 0.35 and 1.76 for predicting no change", "least_change_taken_as_resolved": "0.95 eV"}, "conduction offset": {"bar": "missed, with a mean error in a change of 0.70 eV, against a bar of 0.35 and 1.42 for predicting no change", "least_change_taken_as_resolved": "0.95 eV"}}}, "known_limit": "Our DFT code often warns that a k-mesh, which is shifted off Γ, lacks the crystal's symmetry. For 107 bulk crystals with that warning, the HSE06 gaps were within 0.1 eV of VASP's. Its effect on the slabs is untested.", "warnings": ["Nothing tests how far the two crystals would react in time, or whether this interface could be grown. Other faces, endings or oxygen contents can give very different values."], "substrate": {"formula": "CdTe", "space_group": "F-43m", "lattice_lengths_A": [6.527, 6.527, 6.527], "face": "(110)", "cells_in_the_ending": 1, "outer_planes_before_relaxing": "CdTe, CdTe at 2.3 Å", "on_the_relaxed_bare_face": "each element's outermost atom lies at a depth of 0.0 Å for Te and 0.8 Å for Cd", "hse06_gap_eV": 1.29, "r2scan_rvv10_gap_without_spin_orbit_coupling_eV": 1.17, "spin_orbit_coupling_included": true, "bare_ionisation_energy_eV": 5.46, "bare_electron_affinity_eV": 4.17}, "film": {"formula": "ZrO2", "space_group": "P4_2/nmc", "lattice_lengths_A": [3.596, 3.596, 5.201], "face": "(100)", "cells_in_the_ending": 1, "outer_planes_before_relaxing": "ZrO₂, ZrO₂ at 1.8 Å", "on_the_relaxed_bare_face": "each element's outermost atom lies at a depth of 0.0 Å for O and 0.3 Å for Zr", "note": "The lattice lengths are the unstrained crystal's, and the bare levels the strained film's.", "hse06_gap_eV": 5.69, "r2scan_rvv10_gap_without_spin_orbit_coupling_eV": 4.58, "spin_orbit_coupling_included": true, "bare_ionisation_energy_eV": 6.88, "bare_electron_affinity_eV": 1.19}, "fit": "3 cells of ZrO₂(100) on 2 of CdTe(110), with [011] along [001], in 60.2 Å² and 139 atoms; the film is strained by +4.8% and +2.5% in the plane and −2.8% along its normal", "values": {"valence_offset_eV": -2.41, "conduction_offset_eV": 1.99, "work_of_separation_J_per_m2": 0.68, "shortest_distance_across_A": 2.23, "interface_dipole_eV": -0.99, "alignment": "straddling (type I), with the lower conduction edge in CdTe and the higher valence edge in CdTe"}, "standard_errors": {}, "definitions": {"valence_offset_eV": "The film's valence edge less the substrate's.", "conduction_offset_eV": "The film's conduction edge less the substrate's.", "work_of_separation_J_per_m2": "The energy to part the interface into two relaxed slabs, with the film still strained.", "shortest_distance_across_A": "The shortest distance between an atom of the substrate and one of the film.", "interface_dipole_eV": "How far joining raises the film's levels against the substrate's, from where a common vacuum level puts them."}, "search": ["the learned potential PET-MAD, with D3's dispersion, relaxed 32 placings, and has a work of separation of 0.71 J/m² for this one", "CdTe ends, before relaxing and in one cell of its face, in CdTe, CdTe at 2.3 Å", "ZrO₂ ends, before relaxing and in one cell of its face, in ZrO₂, ZrO₂ at 1.8 Å"], "other_endings": [], "bonding": "shortest distance across 2.23 Å (O–Cd, the film's atom first); contacts within 1.17 times their covalent radii and 0.7 Å of both atoms' shortest: O–Cd 3.3 per nm² at 2.23–2.31 Å, Zr–Te 3.3 per nm² at 3.01–3.16 Å", "structure": {"cell_A": [[0.0, 6.527, 0.0], [-9.23, 0.0, 0.0], [0.0, 0.0, 56.0]], "symbols": "Cd Te Cd Te Cd Te Cd Te Cd Te Cd Te Cd Te Cd Te Cd Te Cd Te Cd Te Cd Te Cd Te Cd Te Cd Te Cd Te Cd Te Cd Te Cd Te Cd Te Zr O O Zr O O Zr O O Zr O O Zr O O Zr O O Zr O O Zr O O Zr O O Zr O O Zr O O Zr O O Zr O O Zr O O Zr O O Zr O O Zr O O Zr O O Zr O O Zr O O Zr O O Zr O O Zr O O Zr O O Zr O O Zr O O Zr O O Zr O O Zr O O Zr O O Zr O O Zr O O Zr O O", "substrate_atoms": 40, "positions_from_the_learned_potential_A": [[-2.31, 3.73, 8.35], [-4.62, 5.04, 7.54], [-4.62, 6.46, 9.97], [-2.31, 1.58, 10.09], [-2.31, 3.26, 12.36], [-4.62, 4.9, 12.36], [-4.62, 6.53, 14.66], [-2.31, 1.63, 14.66], [-2.31, 3.26, 16.97], [-4.62, 4.9, 16.97], [-4.62, 0.0, 19.28], [-2.31, 1.63, 19.28], [-2.31, 3.26, 21.59], [-4.62, 4.9, 21.59], [-4.62, 0.0, 23.89], [-2.31, 1.63, 23.89], [-2.41, 3.27, 26.17], [-4.6, 5.03, 26.34], [-4.59, 0.43, 28.53], [-2.2, 1.79, 28.55], [-6.93, 3.73, 8.35], [-0.0, 5.04, 7.54], [-0.0, 6.46, 9.97], [-6.93, 1.58, 10.09], [-6.92, 3.26, 12.36], [0.0, 4.9, 12.36], [-9.23, 6.53, 14.66], [-6.92, 1.63, 14.66], [-6.92, 3.26, 16.97], [-9.23, 4.9, 16.97], [0.0, 0.0, 19.28], [-6.92, 1.63, 19.28], [-6.92, 3.26, 21.59], [0.0, 4.9, 21.59], [0.0, 0.0, 23.89], [-6.92, 1.63, 23.89], [-6.86, 3.42, 26.07], [-0.05, 4.84, 26.13], [-9.18, 0.0, 28.3], [-7.04, 1.72, 28.3], [-4.83, 4.63, 48.16], [-6.95, 4.42, 48.46], [-5.45, 2.47, 48.45], [-7.82, 5.69, 46.96], [-5.63, 5.82, 46.71], [-4.0, 3.63, 46.66], [-4.6, 4.33, 44.78], [-6.62, 3.95, 44.76], [-5.03, 1.84, 44.94], [-7.56, 5.33, 43.16], [-5.46, 5.63, 43.15], [-3.92, 3.44, 43.16], [-4.53, 4.31, 41.41], [-6.63, 4.01, 41.41], [-5.09, 1.85, 41.41], [-7.56, 5.33, 39.66], [-5.46, 5.63, 39.66], [-3.92, 3.44, 39.66], [-4.53, 4.31, 37.91], [-6.63, 4.01, 37.91], [-5.09, 1.85, 37.91], [-7.56, 5.33, 36.17], [-5.46, 5.63, 36.16], [-3.92, 3.44, 36.17], [-4.62, 4.43, 34.54], [-6.57, 3.87, 34.65], [-5.3, 1.58, 34.34], [-7.92, 5.69, 32.32], [-5.44, 5.66, 32.79], [-3.97, 3.38, 32.9], [-4.68, 4.45, 31.32], [-6.79, 4.56, 30.9], [-5.38, 2.44, 31.01], [-7.9, 2.45, 48.16], [-0.8, 2.25, 48.46], [-8.52, 0.3, 48.45], [-1.66, 3.51, 46.96], [-8.71, 3.64, 46.71], [-7.08, 1.46, 46.66], [-7.68, 2.16, 44.78], [-0.46, 1.78, 44.76], [-8.11, 6.19, 44.94], [-1.41, 3.15, 43.16], [-8.54, 3.45, 43.15], [-6.99, 1.26, 43.16], [-7.61, 2.13, 41.41], [-0.47, 1.84, 41.41], [-8.17, 6.2, 41.41], [-1.41, 3.15, 39.66], [-8.54, 3.45, 39.66], [-6.99, 1.26, 39.66], [-7.61, 2.13, 37.91], [-0.47, 1.84, 37.91], [-8.17, 6.2, 37.91], [-1.41, 3.15, 36.17], [-8.54, 3.45, 36.16], [-6.99, 1.26, 36.17], [-7.6, 2.09, 34.46], [-0.5, 1.82, 34.36], [-8.02, 6.21, 34.37], [-1.5, 3.14, 32.56], [-8.52, 3.7, 32.71], [-7.19, 1.24, 32.43], [-7.66, 2.68, 31.08], [-0.39, 2.06, 31.12], [-9.09, 5.94, 30.44], [-1.75, 0.28, 48.16], [-3.88, 0.07, 48.46], [-2.37, 4.65, 48.45], [-4.74, 1.34, 46.96], [-2.55, 1.47, 46.71], [-0.92, 5.81, 46.66], [-1.53, 6.51, 44.78], [-3.54, 6.13, 44.76], [-1.95, 4.01, 44.94], [-4.49, 0.98, 43.16], [-2.39, 1.28, 43.15], [-0.84, 5.61, 43.16], [-1.45, 6.48, 41.41], [-3.55, 6.19, 41.41], [-2.02, 4.03, 41.41], [-4.49, 0.98, 39.66], [-2.39, 1.28, 39.66], [-0.84, 5.61, 39.66], [-1.45, 6.48, 37.91], [-3.55, 6.19, 37.91], [-2.02, 4.03, 37.91], [-4.49, 0.98, 36.17], [-2.39, 1.28, 36.16], [-0.84, 5.61, 36.17], [-1.5, 6.48, 34.52], [-3.51, 6.18, 34.57], [-1.84, 4.08, 34.37], [-4.69, 1.19, 32.45], [-2.58, 1.28, 32.45], [-0.75, 5.94, 32.71], [-1.73, 6.46, 31.02], [-4.04, 6.35, 30.68], [-2.39, 4.46, 31.19]], "relaxed_positions_A": [[-2.31, 3.73, 8.35], [-4.62, 5.04, 7.54], [-4.62, 6.46, 9.97], [-2.31, 1.58, 10.09], [-2.31, 3.26, 12.36], [-4.62, 4.9, 12.36], [-4.62, 6.53, 14.66], [-2.31, 1.63, 14.66], [-2.31, 3.26, 16.97], [-4.62, 4.9, 16.97], [-4.62, 0.0, 19.28], [-2.31, 1.63, 19.28], [-2.31, 3.26, 21.59], [-4.62, 4.9, 21.59], [-4.62, 0.0, 23.89], [-2.31, 1.63, 23.89], [-2.42, 3.27, 26.15], [-4.6, 5.03, 26.36], [-4.59, 0.48, 28.55], [-2.17, 1.79, 28.52], [-6.93, 3.73, 8.35], [-0.0, 5.04, 7.54], [-0.0, 6.46, 9.97], [-6.93, 1.58, 10.09], [-6.92, 3.26, 12.36], [0.0, 4.9, 12.36], [-9.23, 6.53, 14.66], [-6.92, 1.63, 14.66], [-6.92, 3.26, 16.97], [-9.23, 4.9, 16.97], [0.0, 0.0, 19.28], [-6.92, 1.63, 19.28], [-6.92, 3.26, 21.59], [0.0, 4.9, 21.59], [0.0, 0.0, 23.89], [-6.92, 1.63, 23.89], [-6.86, 3.42, 26.06], [-0.05, 4.82, 26.12], [-9.17, -0.04, 28.3], [-7.06, 1.73, 28.3], [-4.83, 4.63, 48.16], [-6.95, 4.42, 48.46], [-5.45, 2.47, 48.45], [-7.82, 5.68, 46.96], [-5.63, 5.82, 46.71], [-4.0, 3.63, 46.66], [-4.6, 4.33, 44.79], [-6.62, 3.95, 44.76], [-5.03, 1.84, 44.95], [-7.56, 5.33, 43.16], [-5.47, 5.62, 43.16], [-3.92, 3.44, 43.16], [-4.53, 4.3, 41.41], [-6.63, 4.01, 41.41], [-5.09, 1.85, 41.41], [-7.56, 5.33, 39.66], [-5.47, 5.62, 39.66], [-3.92, 3.44, 39.66], [-4.53, 4.3, 37.92], [-6.63, 4.01, 37.91], [-5.09, 1.85, 37.91], [-7.56, 5.33, 36.17], [-5.47, 5.62, 36.17], [-3.92, 3.44, 36.17], [-4.62, 4.42, 34.53], [-6.57, 3.87, 34.65], [-5.28, 1.59, 34.34], [-7.92, 5.69, 32.33], [-5.43, 5.66, 32.79], [-3.98, 3.38, 32.88], [-4.67, 4.47, 31.31], [-6.8, 4.57, 30.92], [-5.4, 2.45, 31.01], [-7.9, 2.45, 48.16], [-0.8, 2.24, 48.46], [-8.52, 0.3, 48.45], [-1.67, 3.51, 46.96], [-8.71, 3.64, 46.71], [-7.08, 1.46, 46.66], [-7.68, 2.16, 44.79], [-0.46, 1.77, 44.76], [-8.11, 6.19, 44.95], [-1.41, 3.15, 43.16], [-8.54, 3.45, 43.16], [-6.99, 1.26, 43.16], [-7.61, 2.13, 41.41], [-0.47, 1.83, 41.41], [-8.17, 6.2, 41.41], [-1.41, 3.15, 39.66], [-8.54, 3.45, 39.66], [-6.99, 1.26, 39.66], [-7.61, 2.13, 37.92], [-0.47, 1.83, 37.91], [-8.17, 6.2, 37.91], [-1.41, 3.15, 36.17], [-8.54, 3.45, 36.17], [-6.99, 1.26, 36.17], [-7.61, 2.09, 34.46], [-0.5, 1.82, 34.38], [-8.01, 6.21, 34.38], [-1.5, 3.15, 32.56], [-8.52, 3.69, 32.72], [-7.18, 1.24, 32.43], [-7.66, 2.68, 31.09], [-0.4, 2.04, 31.15], [-9.08, 5.94, 30.46], [-1.75, 0.28, 48.16], [-3.88, 0.07, 48.46], [-2.37, 4.65, 48.45], [-4.74, 1.33, 46.96], [-2.55, 1.46, 46.71], [-0.92, 5.81, 46.66], [-1.53, 6.51, 44.79], [-3.54, 6.13, 44.76], [-1.96, 4.01, 44.95], [-4.49, 0.98, 43.16], [-2.39, 1.27, 43.16], [-0.84, 5.61, 43.16], [-1.45, 6.48, 41.41], [-3.55, 6.19, 41.41], [-2.02, 4.02, 41.41], [-4.49, 0.98, 39.66], [-2.39, 1.27, 39.66], [-0.84, 5.61, 39.66], [-1.45, 6.48, 37.92], [-3.55, 6.19, 37.91], [-2.02, 4.02, 37.91], [-4.49, 0.98, 36.17], [-2.39, 1.27, 36.17], [-0.84, 5.61, 36.17], [-1.51, 6.49, 34.52], [-3.51, 6.17, 34.6], [-1.85, 4.07, 34.38], [-4.7, 1.2, 32.44], [-2.57, 1.27, 32.5], [-0.74, 5.93, 32.73], [-1.71, 6.48, 31.05], [-4.03, 6.38, 30.69], [-2.38, 4.47, 31.21]], "largest_force_eV_per_A": 0.062}, "run_times": ["structure search with the learned potential PET-MAD and D3 (139 atoms): 389 s on 16 vCPUs (AMD EPYC).", "r²SCAN+rVV10 potentials and edges of a bulk crystal in our DFT code, 2 runs (2 to 6 atoms): 4 s each on 16 vCPUs (AMD EPYC).", "HSE06 band edges of a bulk crystal in our DFT code, 2 runs (2 to 6 atoms): 6 to 9 s each on 16 vCPUs (AMD EPYC).", "r²SCAN+rVV10 relaxation of a slab in our DFT code, 3 runs (40 to 139 atoms): 30 to 254 s each on 16 vCPUs (AMD EPYC).", "r²SCAN+rVV10 single point of a slab in our DFT code, 3 runs (40 to 139 atoms): 30 to 188 s each on 16 vCPUs (AMD EPYC, Intel Xeon)."]}